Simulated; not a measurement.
{"series": "Rh clusters on Pt(111)", "what_changes": "the number of atoms", "about": "These values are gathered from the members' own records, and the series may have further members that aren't given here. A pair of members is compared in the methods that have both. The methods disagree on it if two put it in opposite orders, each by more than any stated margin, and it's otherwise too close to tell if one is within that margin. Signs are counted likewise. A percentage is null where the mean size is within the margin. Agreement between methods doesn't show that they're right.", "quantities": [{"quantity": "binding of the last atom, against a lone adatom, in eV", "methods_and_checks": ["Slab DFT in our DFT code, on the lowest flat and heaped clusters that a search with learned potentials and DFT found. Each semilocal method relaxed those, and any hybrid's or VASP's values are single points. A positive binding is a gain. One that breaks or much stretches a bond of the slab counts as reacted, and is used only where no other was found, or where most clusters react. A cluster is heaped if an atom sits on top of others, or stands over 1.2 Å above one and clearly further from the slab, so an upright one counts. Any other is called flat, and can be tilted, puckered or even three-dimensional. Either may be a saddle. This method missed our own marks against measurements. In r²SCAN+rVV10, dimers' binding on metals had a median error of 47% (0.09 eV; always guessing the measured median gives 34%), too strong in 6 of 14, with the right sign in 10 of 11 changes over 0.1 eV. Lone atoms' binding, nearly all on metals, had a median error of 26% (0.53 eV; always guessing the measured median gives 15%), too strong in 21 of 26, with the right sign in 48 of 62 changes over 0.1 eV. Whether the flat cluster of six is the lower gave the observed wetting in 50 of 59 pairs, and wrongly said 'wets' in 9 and 'does not wet' in 0, while guessing that metals alone are wetted gets 50. No nitride, silica or passivated face was among these. The search can miss a form's lowest cluster, and the slab, its mesh or a sheet's cell can be too small. A search of twice the effort from another seed, on 25 random pairs whose surface mostly stays intact, ended over 0.1 eV lower for 8 of 129 structures and as much higher for 1 (by at most 1.2 eV, or 11% of that one's binding against free atoms). It found 6 forms that the first hadn't, and missed 3. With a denser mesh (and a metal one layer thicker) or a wider sheet, the binding per atom of 12 clusters of four against free atoms moved by at most 0.09 eV (2%). Heaped less flat moved by at most 0.11 eV (10% of its mean size), but for one case whose new search missed the lowest heap, by 2.0 eV."], "members": [{"member": "2 atoms", "note": "Its own record lists doubts.", "r²SCAN+rVV10": 0.71, "RPBE": 0.53, "PBEsol": 0.72}, {"member": "3 atoms", "note": "Its own record lists doubts.", "r²SCAN+rVV10": 0.94, "RPBE": 0.7, "PBEsol": 0.96}, {"member": "4 atoms", "note": "Its own record lists doubts.", "r²SCAN+rVV10": 0.82, "RPBE": 0.62, "PBEsol": 0.94}, {"member": "5 atoms", "note": "Its own record lists doubts.", "r²SCAN+rVV10": 1.02, "RPBE": 0.79, "PBEsol": 1.16}, {"member": "6 atoms", "note": "Its own record lists doubts.", "r²SCAN+rVV10": 0.94, "RPBE": 0.9, "PBEsol": 1.33}], "agreement": {"margin": 0.05, "all methods": {"on_each_member's_sign": {"agree": 5, "disagree": 0}, "on_each_pair's_order": {"agree": 7, "disagree": 1, "too_close_to_tell": 2}}, "RPBE against r²SCAN+rVV10": {"on_each_member's_sign": {"agree": 5, "disagree": 0}, "on_each_pair's_order": {"agree": 8, "disagree": 1, "too_close_to_tell": 1}, "mean_difference": -0.178, "mean_absolute_difference_as_percent_of_the_mean_size": 20.1, "mean_absolute_difference_in_changes_between_members_as_percent_of_their_mean_size": 60.8}, "PBEsol against r²SCAN+rVV10": {"on_each_member's_sign": {"agree": 5, "disagree": 0}, "on_each_pair's_order": {"agree": 7, "disagree": 1, "too_close_to_tell": 2}, "mean_difference": 0.136, "mean_absolute_difference_as_percent_of_the_mean_size": 15.3, "mean_absolute_difference_in_changes_between_members_as_percent_of_their_mean_size": 118.9}}}, {"quantity": "energy per atom over the bulk metal, in eV", "methods_and_checks": ["Slab DFT in our DFT code, on the lowest flat and heaped clusters that a search with learned potentials and DFT found. Each semilocal method relaxed those, and any hybrid's or VASP's values are single points. A positive binding is a gain. One that breaks or much stretches a bond of the slab counts as reacted, and is used only where no other was found, or where most clusters react. A cluster is heaped if an atom sits on top of others, or stands over 1.2 Å above one and clearly further from the slab, so an upright one counts. Any other is called flat, and can be tilted, puckered or even three-dimensional. Either may be a saddle. This method missed our own marks against measurements. In r²SCAN+rVV10, dimers' binding on metals had a median error of 47% (0.09 eV; always guessing the measured median gives 34%), too strong in 6 of 14, with the right sign in 10 of 11 changes over 0.1 eV. Lone atoms' binding, nearly all on metals, had a median error of 26% (0.53 eV; always guessing the measured median gives 15%), too strong in 21 of 26, with the right sign in 48 of 62 changes over 0.1 eV. Whether the flat cluster of six is the lower gave the observed wetting in 50 of 59 pairs, and wrongly said 'wets' in 9 and 'does not wet' in 0, while guessing that metals alone are wetted gets 50. No nitride, silica or passivated face was among these. The search can miss a form's lowest cluster, and the slab, its mesh or a sheet's cell can be too small. A search of twice the effort from another seed, on 25 random pairs whose surface mostly stays intact, ended over 0.1 eV lower for 8 of 129 structures and as much higher for 1 (by at most 1.2 eV, or 11% of that one's binding against free atoms). It found 6 forms that the first hadn't, and missed 3. With a denser mesh (and a metal one layer thicker) or a wider sheet, the binding per atom of 12 clusters of four against free atoms moved by at most 0.09 eV (2%). Heaped less flat moved by at most 0.11 eV (10% of its mean size), but for one case whose new search missed the lowest heap, by 2.0 eV."], "members": [{"member": "2 atoms", "note": "Its own record lists doubts.", "r²SCAN+rVV10": 1.27, "RPBE": 1.12, "PBEsol": 1.51}, {"member": "3 atoms", "note": "Its own record lists doubts.", "r²SCAN+rVV10": 1.07, "RPBE": 0.97, "PBEsol": 1.31}, {"member": "4 atoms", "note": "Its own record lists doubts.", "r²SCAN+rVV10": 1.01, "RPBE": 0.92, "PBEsol": 1.22}, {"member": "5 atoms", "note": "Its own record lists doubts.", "r²SCAN+rVV10": 0.93, "RPBE": 0.86, "PBEsol": 1.12}, {"member": "6 atoms", "note": "Its own record lists doubts.", "r²SCAN+rVV10": 0.88, "RPBE": 0.79, "PBEsol": 1.02}], "agreement": {"margin": 0.04, "all methods": {"on_each_member's_sign": {"agree": 5, "disagree": 0}, "on_each_pair's_order": {"agree": 10, "disagree": 0}}, "RPBE against r²SCAN+rVV10": {"on_each_member's_sign": {"agree": 5, "disagree": 0}, "on_each_pair's_order": {"agree": 10, "disagree": 0}, "mean_difference": -0.1, "mean_absolute_difference_as_percent_of_the_mean_size": 9.7, "mean_absolute_difference_in_changes_between_members_as_percent_of_their_mean_size": 18.5}, "PBEsol against r²SCAN+rVV10": {"on_each_member's_sign": {"agree": 5, "disagree": 0}, "on_each_pair's_order": {"agree": 10, "disagree": 0}, "mean_difference": 0.204, "mean_absolute_difference_as_percent_of_the_mean_size": 19.8, "mean_absolute_difference_in_changes_between_members_as_percent_of_their_mean_size": 27.2}}}, {"quantity": "heaped less flat, for the whole cluster (positive if flat is lower), in eV", "methods_and_checks": ["Slab DFT in our DFT code, on the lowest flat and heaped clusters that a search with learned potentials and DFT found. Each semilocal method relaxed those, and any hybrid's or VASP's values are single points. A positive binding is a gain. One that breaks or much stretches a bond of the slab counts as reacted, and is used only where no other was found, or where most clusters react. A cluster is heaped if an atom sits on top of others, or stands over 1.2 Å above one and clearly further from the slab, so an upright one counts. Any other is called flat, and can be tilted, puckered or even three-dimensional. Either may be a saddle. This method missed our own marks against measurements. In r²SCAN+rVV10, dimers' binding on metals had a median error of 47% (0.09 eV; always guessing the measured median gives 34%), too strong in 6 of 14, with the right sign in 10 of 11 changes over 0.1 eV. Lone atoms' binding, nearly all on metals, had a median error of 26% (0.53 eV; always guessing the measured median gives 15%), too strong in 21 of 26, with the right sign in 48 of 62 changes over 0.1 eV. Whether the flat cluster of six is the lower gave the observed wetting in 50 of 59 pairs, and wrongly said 'wets' in 9 and 'does not wet' in 0, while guessing that metals alone are wetted gets 50. No nitride, silica or passivated face was among these. The search can miss a form's lowest cluster, and the slab, its mesh or a sheet's cell can be too small. A search of twice the effort from another seed, on 25 random pairs whose surface mostly stays intact, ended over 0.1 eV lower for 8 of 129 structures and as much higher for 1 (by at most 1.2 eV, or 11% of that one's binding against free atoms). It found 6 forms that the first hadn't, and missed 3. With a denser mesh (and a metal one layer thicker) or a wider sheet, the binding per atom of 12 clusters of four against free atoms moved by at most 0.09 eV (2%). Heaped less flat moved by at most 0.11 eV (10% of its mean size), but for one case whose new search missed the lowest heap, by 2.0 eV."], "members": [{"member": "3 atoms", "note": "Its own record lists doubts.", "r²SCAN+rVV10": 2.16, "RPBE": 1.59, "PBEsol": 1.9}, {"member": "4 atoms", "note": "Its own record lists doubts.", "r²SCAN+rVV10": 1.23, "RPBE": 0.69, "PBEsol": 0.89}, {"member": "5 atoms", "note": "Its own record lists doubts.", "r²SCAN+rVV10": 0.87, "RPBE": 0.51, "PBEsol": 0.72}, {"member": "6 atoms", "note": "Its own record lists doubts.", "r²SCAN+rVV10": 0.75, "RPBE": 0.75, "PBEsol": 0.96}], "agreement": {"margin": 0.05, "all methods": {"on_each_member's_sign": {"agree": 4, "disagree": 0}, "on_each_pair's_order": {"agree": 4, "disagree": 2}}, "RPBE against r²SCAN+rVV10": {"on_each_member's_sign": {"agree": 4, "disagree": 0}, "on_each_pair's_order": {"agree": 4, "disagree": 2}, "mean_difference": -0.368, "mean_absolute_difference_as_percent_of_the_mean_size": 29.3, "mean_absolute_difference_in_changes_between_members_as_percent_of_their_mean_size": 41.2}, "PBEsol against r²SCAN+rVV10": {"on_each_member's_sign": {"agree": 4, "disagree": 0}, "on_each_pair's_order": {"agree": 4, "disagree": 2}, "mean_difference": -0.135, "mean_absolute_difference_as_percent_of_the_mean_size": 19.2, "mean_absolute_difference_in_changes_between_members_as_percent_of_their_mean_size": 38.3}}}]}